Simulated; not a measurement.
{"reaction": "CuCl + SiH4 → CuH(SiH3)Cl", "what": "Oxidative addition in the gas: the metal inserts into the Si–H bond of SiH4.", "about": "One reaction of two uncharged molecules in the gas. The first is a precursor for atomic layer or chemical vapour deposition, a fragment of one or the product of its earlier exchanges, and the other a co-reactant, etchant, by-product or radical that it may meet. Such reactions run where doses overlap, and are only analogues of those on a surface. The reaction was listed by rule, so the same pair may react faster in another way, and its molecules may never have been made. Each is taken as a monomer, though some, such as BH3 and many of Al's, dimerise. Formulas show which atoms are joined, and no multiple bonds.", "method": {"program": "PySCF 2.15.1, in Gaussian basis sets with density fitting. Elements beyond Kr have scalar-relativistic core potentials, and lighter ones no relativity.", "search": "The learned potential OrbMol-v2 searched each molecule's shapes, conformers and spins. It sought the path from random guesses with the bonds half made, and by drawing the free molecules together, and followed each saddle down on both sides. Isomers of one complex are taken to interconvert freely.", "structures": "The lowest few forms of each molecule and the lowest path's saddles were relaxed in ωB97X-D3(BJ), in def2-TZVP with def2-SVP on C and H. So were that path's intermediates, and the reactants' complex and the deepest one where the potential binds them by over 34 kJ/mol, in one whole spin. That functional also gave the harmonic vibrations (by finite differences), the dipoles, the Mayer bond orders and the Hirshfeld charges, whose free atoms are spherical, spin-restricted Hartree–Fock ones.", "energies": "Single points on those structures in def2-TZVPD, with no counterpoise correction. ωB97M-V is the main method, and each molecule has the spin that is lowest in it. Open shells are unrestricted, and so is a singlet saddle, pair's complex or molecule with a partly filled d shell, where ωB97X-D3(BJ) finds that lower. Those states were tested for stability only in that functional, from which the others start. The d⁰ molecules of Cr, Ru and Os were tested too, unless a doubt says otherwise, but are taken as open shells only where all four functionals prefer that by 8 kJ/mol or more, since exact exchange favours it. Other singlet molecules are restricted and untested. r²SCAN has no exact exchange, and usually puts barriers too low. Spin–orbit coupling is left out, but for the levels of free O, OH and halogen atoms, which are from separate first-order PBE0 runs in our DFT code.", "CCSD(T)": "On restricted Hartree–Fock orbitals with a frozen core, in def2-TZVPP, plus MP2's change on going to def2-QZVPP. It isn't extrapolated to a complete basis. Transition metals' outer s and p shells, and the d shells of Ga to Br and In to I, are correlated in these valence bases with no counterpoise correction, which overbinds their saddles and complexes (by up to 26 kJ/mol, or 39%, in a few tests in MP2).", "thermal_terms": "Ideal gases at 1 bar, of rigid rotors with unscaled harmonic vibrations, each in one conformer. The entropy of modes under about 100 cm⁻¹ is damped by Grimme's formula. All the methods share these terms."}, "known_errors": ["Against measurements on small molecules, ωB97M-V missed three of our five marks. Its reaction enthalpies are off by 7 kJ/mol on average (8%) in 27 cases with no transition metal, which passed, and by 20 (24%) in 14 with one, which missed. Its 16 rates of abstraction are off threefold on average, which passed. Its 12 other rates are off twentyfold, and their changes between like cases by 106%, which missed. The worst are its only two of transition metals: Ti(NMe2)4 with NH3 is ten million times too slow, for no known reason, and Fe(CO)4 with H2, which changes spin, 20,000 times too fast. Its 20 activation energies are off by 7 kJ/mol (42%), which missed. In that order CCSD(T), which lacks that Ti case, is off by 6%, 16%, elevenfold, eightfold and 21%. Four more cases have no calculated rate. Nearly all the rates are of silanes and germanes, and none is of Mo, W, Ru, Rh or Ir, nor of an exchange between centres, a silylation, an addition to an oxo or a transfer of O.", "In 47 random cases with a rate, most of them small, a separate search from other random starts gave one over ten times higher in 1 (2%), by 300,000 times, and over ten times lower in 2.", "DFT refines only the potential's lowest saddle for a stage, unless that fails. "], "caution": "Some of these results are doubtful; see the notes after them.", "molecules": {"CuCl": {"spin": "singlet", "charges_e": ["Cu +0.42"], "dipole_D": 5.57, "symmetry_number": 1}, "SiH4": {"spin": "singlet", "reacting_bonds": ["Si–H 1.48 Å, order 0.96"], "charges_e": ["Si +0.29"], "dipole_D": 0.0, "symmetry_number": 12}, "CuH(SiH3)Cl": {"spin": "triplet", "reacting_bonds": ["Cu–Si 2.49 Å, order 0.50", "Cu–H 1.52 Å, order 0.77"], "charges_e": ["Cu +0.39"], "dipole_D": 3.44, "symmetry_number": 1}}, "the_parted_bond_in_the_product": "Si–H 3.91 Å, order 0.00", "reaction_enthalpy_at_298_K_kJ_mol": {"ωB97M-V": 210.6, "PW6B95-D3(BJ)": 191.3, "PBE0-D3(BJ)": 173.9, "r²SCAN-D4": 127.6, "CCSD(T)": 209.7, "range": "83.0 kJ/mol, 45% of their mean size", "signs": "agree"}, "of_which_zero_point_kJ_mol": -5.8, "reaction_entropy_at_298_K_J_mol_K": -84.3, "ωB97M-V_reaction_free_energy_at_1_bar_kJ_mol": {"100 °C": 242.4, "200 °C": 251.2, "300 °C": 259.6, "400 °C": 267.9}, "paths": [{"whole_spin": "singlet", "tries": 240, "path": "None was found, which doesn't show that the reaction is slow.", "lowest_complexes_found": [{"what": "an intermediate with both the old and the new bonds", "enthalpy_over_the_free_reactants_at_298_K_kJ_mol": {"ωB97M-V": -85.1, "PW6B95-D3(BJ)": -87.4, "PBE0-D3(BJ)": -95.1, "r²SCAN-D4": -119.1, "range": "34.0 kJ/mol, 35% of their mean size", "signs": "agree"}, "entropy_at_298_K_J_mol_K": -106.6, "parting": ["Si–H 1.57 Å, order 0.59"], "forming": ["Cu–Si 2.45 Å, order 0.43", "Cu–H 1.60 Å, order 0.38"], "charge_on_the_first_reactants_atoms_e": -0.11}]}, {"whole_spin": "triplet", "tries": 240, "path": "The lowest found, which DFT didn't confirm whole, so it has no rate. A lower one may exist.", "stages": [{"no_saddle_in_DFT": "The potential has one between the reactants' complex and the product. DFT converged one from it, but its descents didn't reach those minima.", "electronic_energy_of_the_potentials_saddle_over_the_free_reactants_kJ_mol": {"ωB97M-V": 329.5, "PW6B95-D3(BJ)": 316.1, "PBE0-D3(BJ)": 294.4, "r²SCAN-D4": 247.2, "range": "82.3 kJ/mol, 28% of their mean size", "signs": "agree"}}]}], "doubts": ["Some of these results are doubtful; see the notes after them."], "notes_on_the_results": {"caution": ["No singlet minimum was found for CuH(SiH3)Cl. In ωB97X-D3(BJ) every such start rearranged, the best to a form at least 303 kJ/mol lower, in which a new H–Si bond has formed. So the values below are for a high-lying triplet, and not for what the pair would really form."], "doubts": ["CCSD(T) is unsure for CuH(SiH3)Cl, whose T1 diagnostic is 0.076.", "In ωB97X-D3(BJ) CuH(SiH3)Cl has a singlet form at least 303 kJ/mol lower, in which a new H–Si bond has formed, so it may not last."]}, "run_times": ["search over shapes, conformers and spins, with the learned potential OrbMol-v2, 3 runs (2 to 7 atoms): 8 to 18 s each on 4 vCPUs (AMD EPYC, Intel Xeon).", "ωB97X-D3(BJ) relaxations and vibrations, and single points in four functionals, in PySCF, 2 runs (2 to 7 atoms): 22 to 372 s each on 16 vCPUs (AMD EPYC).", "ωB97X-D3(BJ) relaxations and vibrations, and single points in four functionals, in PySCF (5 atoms): 24 s on 4 vCPUs (AMD EPYC).", "search for a reaction's path, with the learned potential OrbMol-v2, 4 runs (7 atoms): 137 to 257 s each on 16 vCPUs (AMD EPYC, Intel Xeon).", "ωB97X-D3(BJ) relaxation of a complex, its vibrations, and single points in four functionals, in PySCF (7 atoms): 238 s on 4 vCPUs (AMD EPYC).", "ωB97X-D3(BJ) saddle search and vibrations, and single points in four functionals, in PySCF (7 atoms): 3,251 s on 4 vCPUs (AMD EPYC).", "CCSD(T) in a triple-zeta basis, and MP2 in that and a quadruple-zeta one, in PySCF, 2 runs (2 to 5 atoms): 38 to 59 s each on 4 vCPUs (AMD EPYC).", "CCSD(T) in a triple-zeta basis, and MP2 in that and a quadruple-zeta one, in PySCF (7 atoms): 1,906 s on 8 vCPUs (AMD EPYC)."]}